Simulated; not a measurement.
{"series": "Guests on sites of N at the intrinsic stacking fault on (1 1 1) in zinc-blende AlN", "what_changes": "the guest", "about": "These values are gathered from the members' own records, and the series may have further members that aren't given here. A pair of members is compared in the methods that have both. The methods disagree on it if two put it in opposite orders, each by more than any stated margin, and it's otherwise too close to tell if one is within that margin. Signs are counted likewise. A percentage is null where the mean size is within the margin. Agreement between methods doesn't show that they're right.", "quantities": [{"quantity": "the segregation energy on the site nearest the fault's middle, in eV", "methods_and_checks": [{"for": ["a vacancy of N, at a charge of +1", "O on a site of N, at a charge of +1", "S on a site of N, at a charge of +1", "Se on a site of N, at a charge of +1", "Te on a site of N, at a charge of +1"], "about": "Each energy is against a site far from the fault, and is negative where the fault binds the guest. The fault is polar: in r²SCAN an electron's potential energy steps by +0.516 eV across it, as the height rises towards the cation face. So a positive guest lies 0.516 eV higher anywhere below the fault, until free carriers screen the step. Its energies are shifted to count from the crystal on the other side, with the repeated cell's own field taken out. Every method takes r²SCAN's step, so they agree more than they otherwise would. r²SCAN relaxed a member in VASP 6.6.1, with plane waves and PAW, and any other functional is a single point on that structure, scaled to its own volume but for HSE06, which had one k-point and adds r²SCAN's change from that to its mesh. No segregation energy has been checked against a measurement. Any checks and tests that are quoted were made in another program, our DFT code, on like cells. On 33 cases in semiconductors, the two programs' segregation energies differed on average by 0.005 eV (2%) in r²SCAN and 0.004 (2%) in HSE06, and at most by 0.04 of 1.5 eV."}, {"for": ["C on a site of N, at a charge of −1", "Si on a site of N, at a charge of −1", "Ge on a site of N, at a charge of −1", "Sn on a site of N, at a charge of −1"], "about": "Each energy is against a site far from the fault, and is negative where the fault binds the guest. The fault is polar: in r²SCAN an electron's potential energy steps by +0.516 eV across it, as the height rises towards the cation face. So a negative guest lies 0.516 eV higher anywhere above the fault, until free carriers screen the step. Its energies are shifted to count from the crystal on the other side, with the repeated cell's own field taken out. Every method takes r²SCAN's step, so they agree more than they otherwise would. r²SCAN relaxed a member in VASP 6.6.1, with plane waves and PAW, and any other functional is a single point on that structure, scaled to its own volume but for HSE06, which had one k-point and adds r²SCAN's change from that to its mesh. No segregation energy has been checked against a measurement. Any checks and tests that are quoted were made in another program, our DFT code, on like cells. On 33 cases in semiconductors, the two programs' segregation energies differed on average by 0.005 eV (2%) in r²SCAN and 0.004 (2%) in HSE06, and at most by 0.04 of 1.5 eV."}, {"for": ["P on a site of N, neutral", "As on a site of N, neutral", "Sb on a site of N, neutral", "Bi on a site of N, neutral"], "about": "Each energy is against a site far from the fault, and is negative where the fault binds the guest. r²SCAN relaxed a member in VASP 6.6.1, with plane waves and PAW, and any other functional is a single point on that structure, scaled to its own volume but for HSE06, which had one k-point and adds r²SCAN's change from that to its mesh. No segregation energy has been checked against a measurement. Any checks and tests that are quoted were made in another program, our DFT code, on like cells. On 33 cases in semiconductors, the two programs' segregation energies differed on average by 0.005 eV (2%) in r²SCAN and 0.004 (2%) in HSE06, and at most by 0.04 of 1.5 eV."}], "members": [{"member": "a vacancy of N, at a charge of +1", "r2SCAN": 0.332, "HSE06": 0.34, "PBEsol": 0.339}, {"member": "C on a site of N, at a charge of −1", "r2SCAN": 0.246, "HSE06": 0.248, "PBEsol": 0.248}, {"member": "O on a site of N, at a charge of +1", "r2SCAN": 0.318, "HSE06": 0.318, "PBEsol": 0.315}, {"member": "Si on a site of N, at a charge of −1", "r2SCAN": 0.53, "HSE06": 0.543, "PBEsol": 0.514}, {"member": "P on a site of N, neutral", "r2SCAN": 0.238, "HSE06": 0.24, "PBEsol": 0.21}, {"member": "S on a site of N, at a charge of +1", "r2SCAN": 0.507, "HSE06": 0.508, "PBEsol": 0.481}, {"member": "Ge on a site of N, at a charge of −1", "r2SCAN": 0.509, "HSE06": 0.526, "PBEsol": 0.498}, {"member": "As on a site of N, neutral", "r2SCAN": 0.265, "HSE06": 0.27, "PBEsol": 0.24}, {"member": "Se on a site of N, at a charge of +1", "r2SCAN": 0.548, "HSE06": 0.55, "PBEsol": 0.518}, {"member": "Sn on a site of N, at a charge of −1", "r2SCAN": 0.602, "HSE06": 0.62, "PBEsol": 0.592}, {"member": "Sb on a site of N, neutral", "r2SCAN": 0.352, "HSE06": 0.363, "PBEsol": 0.321}, {"member": "Te on a site of N, at a charge of +1", "r2SCAN": 0.617, "HSE06": 0.621, "PBEsol": 0.578}, {"member": "Bi on a site of N, neutral", "r2SCAN": 0.35, "HSE06": 0.359, "PBEsol": 0.322}], "agreement": {"margin": 0.01, "all methods": {"on_each_member's_sign": {"agree": 13, "disagree": 0}, "on_each_pair's_order": {"agree": 68, "disagree": 3, "too_close_to_tell": 7}}, "HSE06 against r2SCAN": {"on_each_member's_sign": {"agree": 13, "disagree": 0}, "on_each_pair's_order": {"agree": 73, "disagree": 0, "too_close_to_tell": 5}, "mean_difference": 0.00708, "mean_absolute_difference_as_percent_of_the_mean_size": 1.7, "mean_absolute_difference_in_changes_between_members_as_percent_of_their_mean_size": 4.4}, "PBEsol against r2SCAN": {"on_each_member's_sign": {"agree": 13, "disagree": 0}, "on_each_pair's_order": {"agree": 68, "disagree": 3, "too_close_to_tell": 7}, "mean_difference": -0.0183, "mean_absolute_difference_as_percent_of_the_mean_size": 4.7, "mean_absolute_difference_in_changes_between_members_as_percent_of_their_mean_size": 10.2}}}, {"quantity": "the segregation energy on the next site, 2.2 Å from the fault's middle, in eV", "methods_and_checks": [{"for": ["a vacancy of N, at a charge of +1", "O on a site of N, at a charge of +1", "S on a site of N, at a charge of +1", "Se on a site of N, at a charge of +1", "Te on a site of N, at a charge of +1"], "about": "Each energy is against a site far from the fault, and is negative where the fault binds the guest. The fault is polar: in r²SCAN an electron's potential energy steps by +0.516 eV across it, as the height rises towards the cation face. So a positive guest lies 0.516 eV higher anywhere below the fault, until free carriers screen the step. Its energies are shifted to count from the crystal on the other side, with the repeated cell's own field taken out. Every method takes r²SCAN's step, so they agree more than they otherwise would. r²SCAN relaxed a member in VASP 6.6.1, with plane waves and PAW, and any other functional is a single point on that structure, scaled to its own volume but for HSE06, which had one k-point and adds r²SCAN's change from that to its mesh. No segregation energy has been checked against a measurement. Any checks and tests that are quoted were made in another program, our DFT code, on like cells. On 33 cases in semiconductors, the two programs' segregation energies differed on average by 0.005 eV (2%) in r²SCAN and 0.004 (2%) in HSE06, and at most by 0.04 of 1.5 eV."}, {"for": ["C on a site of N, at a charge of −1", "Si on a site of N, at a charge of −1", "Ge on a site of N, at a charge of −1", "Sn on a site of N, at a charge of −1"], "about": "Each energy is against a site far from the fault, and is negative where the fault binds the guest. The fault is polar: in r²SCAN an electron's potential energy steps by +0.516 eV across it, as the height rises towards the cation face. So a negative guest lies 0.516 eV higher anywhere above the fault, until free carriers screen the step. Its energies are shifted to count from the crystal on the other side, with the repeated cell's own field taken out. Every method takes r²SCAN's step, so they agree more than they otherwise would. r²SCAN relaxed a member in VASP 6.6.1, with plane waves and PAW, and any other functional is a single point on that structure, scaled to its own volume but for HSE06, which had one k-point and adds r²SCAN's change from that to its mesh. No segregation energy has been checked against a measurement. Any checks and tests that are quoted were made in another program, our DFT code, on like cells. On 33 cases in semiconductors, the two programs' segregation energies differed on average by 0.005 eV (2%) in r²SCAN and 0.004 (2%) in HSE06, and at most by 0.04 of 1.5 eV."}, {"for": ["P on a site of N, neutral", "As on a site of N, neutral", "Sb on a site of N, neutral", "Bi on a site of N, neutral"], "about": "Each energy is against a site far from the fault, and is negative where the fault binds the guest. r²SCAN relaxed a member in VASP 6.6.1, with plane waves and PAW, and any other functional is a single point on that structure, scaled to its own volume but for HSE06, which had one k-point and adds r²SCAN's change from that to its mesh. No segregation energy has been checked against a measurement. Any checks and tests that are quoted were made in another program, our DFT code, on like cells. On 33 cases in semiconductors, the two programs' segregation energies differed on average by 0.005 eV (2%) in r²SCAN and 0.004 (2%) in HSE06, and at most by 0.04 of 1.5 eV."}], "members": [{"member": "a vacancy of N, at a charge of +1", "r2SCAN": 0.115, "HSE06": 0.117, "PBEsol": 0.127}, {"member": "C on a site of N, at a charge of −1", "r2SCAN": 0.5, "HSE06": 0.497, "PBEsol": 0.489}, {"member": "O on a site of N, at a charge of +1", "r2SCAN": 0.069, "HSE06": 0.069, "PBEsol": 0.075}, {"member": "Si on a site of N, at a charge of −1", "r2SCAN": 0.654, "HSE06": 0.65, "PBEsol": 0.624}, {"member": "P on a site of N, neutral", "r2SCAN": 0.138, "HSE06": 0.14, "PBEsol": 0.122}, {"member": "S on a site of N, at a charge of +1", "r2SCAN": 0.147, "HSE06": 0.151, "PBEsol": 0.143}, {"member": "Ge on a site of N, at a charge of −1", "r2SCAN": 0.639, "HSE06": 0.636, "PBEsol": 0.611}, {"member": "As on a site of N, neutral", "r2SCAN": 0.137, "HSE06": 0.139, "PBEsol": 0.12}, {"member": "Se on a site of N, at a charge of +1", "r2SCAN": 0.137, "HSE06": 0.142, "PBEsol": 0.132}, {"member": "Sn on a site of N, at a charge of −1", "r2SCAN": 0.621, "HSE06": 0.615, "PBEsol": 0.589}, {"member": "Sb on a site of N, neutral", "r2SCAN": 0.112, "HSE06": 0.116, "PBEsol": 0.093}, {"member": "Te on a site of N, at a charge of +1", "r2SCAN": 0.08, "HSE06": 0.089, "PBEsol": 0.078}, {"member": "Bi on a site of N, neutral", "r2SCAN": 0.079, "HSE06": 0.081, "PBEsol": 0.06}], "agreement": {"margin": 0.01, "all methods": {"on_each_member's_sign": {"agree": 13, "disagree": 0}, "on_each_pair's_order": {"agree": 65, "disagree": 1, "too_close_to_tell": 12}}, "HSE06 against r2SCAN": {"on_each_member's_sign": {"agree": 13, "disagree": 0}, "on_each_pair's_order": {"agree": 69, "disagree": 0, "too_close_to_tell": 9}, "mean_difference": 0.00108, "mean_absolute_difference_as_percent_of_the_mean_size": 1.3, "mean_absolute_difference_in_changes_between_members_as_percent_of_their_mean_size": 1.9}, "PBEsol against r2SCAN": {"on_each_member's_sign": {"agree": 13, "disagree": 0}, "on_each_pair's_order": {"agree": 65, "disagree": 0, "too_close_to_tell": 13}, "mean_difference": -0.0127, "mean_absolute_difference_as_percent_of_the_mean_size": 5.9, "mean_absolute_difference_in_changes_between_members_as_percent_of_their_mean_size": 6.5}}}]}